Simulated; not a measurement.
{"material": "R-3m PtCoO₂(0001) on P6₃mc AlN(11-20)", "family": "metals on semiconductors and insulators", "design": {"substrate": "AlN", "film": "PtCoO2", "fit": 1}, "method": "One abrupt interface between two stoichiometric slabs in vacuum, at 0 K, with the film strained to the substrate. Indices are on the axes of each space group's standard setting. Each crystal was relaxed beforehand in r²SCAN+rVV10 in VASP. The learned potential PET-MAD ranked its faces and endings, and with D3 chose the arrangement, and but for magnetic metals and some other magnets set the film's thinning and inner displacements and each slab's far face, which DFT holds as they are. r²SCAN+rVV10 in our DFT code (PAW, 480 eV, dipole correction) relaxed up to 6 Å on each side of the interface, and the same atoms of each slab alone, for up to three pairs of endings. The values are those of the pair with the highest work of separation less the cost of its two cuts, which is the potential's less what the bare slabs gain in DFT. Band edges are those of the unstrained bulk crystals in HSE06, plus any spin–orbit shift from r²SCAN in VASP, lined up by the atoms' potentials in each slab's middle, and followed to the interface along any field there.", "check_against_measurements": {"summary": "The barriers were compared with published measurements on 249 pairs, whatever face was measured and with a pair's two barriers related by its measured gap, and were 0.45 eV off for electrons and 0.53 for holes (root mean square), with the largest misses on wide gaps. Their differences between two substrates under one metal beat predicting none, though for electrons only narrowly without the gaps of over 5 eV, but those between two metals on one substrate didn't: they were 0.44 eV off against 0.38, though 70% of those measured at 0.2 eV or more had the right sign. The works were compared with those of 62 pairs, mostly from liquid drops on ceramics or glass and then raised by 28% (the median by which the solid metals' calculated surface energies exceed their liquids' measured surface tensions), and were 0.76 J/m² too high on average, most of all on nitrides, SiC and diamond, and their differences were worse than predicting none (1.04 against 0.54 J/m²). The dipole is unchecked. Where two metals' barriers were calculated to differ by 0.65 eV or more, the measured difference was typically a third of that, so a ranking of metals is the calculation's, and may not hold in real contacts. The 25 electron barriers that were calculated at 0.6 eV or less, with 1.5 eV or more for holes, were 0.5 eV too low on average. About a fifth of the library was added after this comparison: most of its magnets, ordered alloys and semimetals, every crystal of over 24 atoms, and those with Pr, Nd or a noble gas. Eleven electron barriers with those metals, seven of them Cr's, were then 0.77 eV off, or 0.43 without Cr on BN, which was 2.2 eV too low. Three more were stopped unfinished.", "properties": {"electron barrier": {"bar": "missed, with an error in a change of substrate of 0.63 eV, against a bar of 0.40 and 1.31 for predicting no change", "least_change_taken_as_resolved": "0.65 eV"}, "hole barrier": {"bar": "missed, with an error in a change of substrate of 0.80 eV, against a bar of 0.40 and 1.71 for predicting no change", "least_change_taken_as_resolved": "0.8 eV"}}, "failed": {"a barrier's change between two metals on one substrate": "an error of 0.44 eV, against a bar of 0.40 and 0.38 for predicting no change", "work of separation": "an error in a change of 1.04 J/m², against a bar of 0.45 and 0.54 for predicting no change"}}, "known_limit": "Against measurements of liquid metals on crystals with a gap, this method's works of separation did worse than predicting no change. They are those of ideal, clean faces, and can be many times the measured ones, above all on diamond, SiC and nitrides.", "warnings": ["Nothing tests how far the two crystals would react in time, or whether this interface could be grown. Other faces, endings or oxygen contents can give very different values."], "substrate": {"formula": "AlN", "space_group": "P6_3mc", "lattice_lengths_A": [3.102, 3.102, 4.972], "face": "(11-20)", "cells_in_the_ending": 1, "outer_planes_before_relaxing": "Al₂N₂, Al₂N₂ at 1.6 Å", "on_the_relaxed_bare_face": "each element's outermost atom lies at a depth of 0.0 Å for N and 0.2 Å for Al", "hse06_gap_eV": 5.64, "r2scan_rvv10_gap_without_spin_orbit_coupling_eV": 4.88, "spin_orbit_coupling_included": false, "bare_ionisation_energy_eV": 6.84, "bare_electron_affinity_eV": 1.2}, "film": {"formula": "PtCoO2", "space_group": "R-3m", "lattice_lengths_A": [2.815, 2.815, 17.819], "face": "(0001)", "cells_in_the_ending": 1, "outer_planes_before_relaxing": "Pt, O at 2.0 Å, Co at 3.0 Å", "on_the_relaxed_bare_face": "each element's outermost atom lies at a depth of 0.0 Å for Pt, 2.0 Å for O and 3.0 Å for Co", "note": "The lattice lengths are the unstrained crystal's, and the bare levels the strained film's.", "bare_work_function_eV": 5.35}, "fit": "4 cells of PtCoO₂(0001) on 1 of AlN(11-20), with [10-10] along [0001], in 26.7 Å² and 80 atoms; the film is strained by +2.0% and −4.6% in the plane and +0.7% along its normal", "values": {"electron_barrier_eV": 3.94, "hole_barrier_eV": 1.7, "work_of_separation_J_per_m2": 4.34, "shortest_distance_across_A": 2.09, "interface_dipole_eV": 0.21}, "standard_errors": {}, "definitions": {"electron_barrier_eV": "The substrate's conduction edge less the Fermi level.", "hole_barrier_eV": "The Fermi level less the substrate's valence edge.", "work_of_separation_J_per_m2": "The energy to part the interface into two relaxed slabs, with the film still strained.", "shortest_distance_across_A": "The shortest distance between an atom of the substrate and one of the film.", "interface_dipole_eV": "How far joining raises the film's levels against the substrate's, from where a common vacuum level puts them."}, "search": ["the learned potential PET-MAD, with D3's dispersion, relaxed 32 placings of 2 pairs of endings, and has a work of separation of 4.22 J/m² for this one", "AlN ends, before relaxing and in one cell of its face, in Al₂N₂, Al₂N₂ at 1.6 Å", "PtCoO₂ ends, before relaxing and in one cell of its face, in Pt, O at 2.0 Å, Co at 3.0 Å"], "other_endings": [], "bonding": "shortest distance across 2.09 Å (Pt–N, the film's atom first); contacts within 1.17 times their covalent radii and 0.7 Å of both atoms' shortest: Pt–N 7.5 per nm² at 2.09 Å, Pt–Al 15.0 per nm² at 2.39–2.78 Å", "structure": {"cell_A": [[4.972, 0.0, 0.0], [0.0, 5.372, 0.0], [0.0, 0.0, 43.2]], "symbols": "Al Al N N Al Al N N Al Al N N Al Al N N Al Al N N Al Al N N Al Al N N Al Al N N Al Al N N Al Al N N Al Al N N Al Al N N O Co O Pt O Co O Pt O Co O Pt O Co O Pt O Co O Pt O Co O Pt O Co O Pt O Co O Pt", "substrate_atoms": 48, "positions_from_the_learned_potential_A": [[4.87, 0.73, 7.27], [2.38, 4.64, 7.27], [3.11, 0.9, 7.1], [0.62, 4.48, 7.1], [0.0, 3.57, 8.58], [2.49, 1.8, 8.58], [3.08, 3.58, 8.62], [0.59, 1.79, 8.62], [4.96, 0.89, 10.19], [2.48, 4.48, 10.19], [3.06, 0.91, 10.18], [0.58, 4.47, 10.18], [4.96, 3.58, 11.73], [2.48, 1.79, 11.73], [3.07, 3.58, 11.73], [0.58, 1.79, 11.73], [4.96, 0.9, 13.28], [2.48, 4.48, 13.28], [3.07, 0.9, 13.28], [0.58, 4.48, 13.28], [4.96, 3.58, 14.83], [2.48, 1.79, 14.83], [3.07, 3.58, 14.83], [0.58, 1.79, 14.83], [4.96, 0.9, 16.38], [2.48, 4.48, 16.38], [3.07, 0.9, 16.38], [0.58, 4.48, 16.38], [4.96, 3.58, 17.93], [2.48, 1.79, 17.93], [3.07, 3.58, 17.93], [0.58, 1.79, 17.93], [4.96, 0.9, 19.48], [2.48, 4.48, 19.48], [3.07, 0.89, 19.47], [0.58, 4.48, 19.47], [4.96, 3.58, 21.01], [2.48, 1.79, 21.01], [3.07, 3.58, 21.03], [0.58, 1.8, 21.03], [4.96, 0.9, 22.59], [2.47, 4.48, 22.59], [3.08, 0.86, 22.53], [0.6, 4.51, 22.53], [0.0, 3.63, 24.05], [2.49, 1.75, 24.05], [3.11, 3.51, 24.06], [0.63, 1.87, 24.06], [3.97, 4.71, 36.1], [3.12, 3.36, 35.21], [2.26, 2.02, 34.19], [2.27, 2.02, 32.22], [2.28, 2.03, 30.22], [3.9, 4.7, 29.25], [3.03, 3.37, 28.22], [3.02, 3.46, 26.13], [3.97, 2.02, 36.1], [3.12, 0.68, 35.21], [2.26, 4.71, 34.19], [2.27, 4.7, 32.22], [2.27, 4.7, 30.22], [3.9, 2.02, 29.23], [3.04, 0.66, 28.33], [3.03, 0.72, 26.14], [1.49, 0.68, 36.1], [0.64, 4.71, 35.21], [4.74, 3.36, 34.19], [4.75, 3.36, 32.22], [4.77, 3.35, 30.22], [1.41, 0.68, 29.25], [0.55, 4.72, 28.33], [0.55, 4.66, 26.14], [1.49, 3.36, 36.1], [0.64, 2.02, 35.21], [4.74, 0.68, 34.19], [4.75, 0.68, 32.22], [4.75, 0.69, 30.22], [1.41, 3.36, 29.23], [0.55, 2.01, 28.22], [0.54, 1.92, 26.13]], "relaxed_positions_A": [[4.87, 0.73, 7.27], [2.38, 4.64, 7.27], [3.11, 0.9, 7.1], [0.62, 4.48, 7.1], [0.0, 3.57, 8.58], [2.49, 1.8, 8.58], [3.08, 3.58, 8.62], [0.59, 1.79, 8.62], [4.96, 0.89, 10.19], [2.48, 4.48, 10.19], [3.06, 0.91, 10.18], [0.58, 4.47, 10.18], [4.96, 3.58, 11.73], [2.48, 1.79, 11.73], [3.07, 3.58, 11.73], [0.58, 1.79, 11.73], [4.96, 0.9, 13.28], [2.48, 4.48, 13.28], [3.07, 0.9, 13.28], [0.58, 4.48, 13.28], [4.96, 3.58, 14.83], [2.48, 1.79, 14.83], [3.07, 3.58, 14.83], [0.58, 1.79, 14.83], [4.96, 0.9, 16.38], [2.48, 4.48, 16.38], [3.07, 0.9, 16.38], [0.58, 4.48, 16.38], [4.96, 3.58, 17.93], [2.48, 1.79, 17.93], [3.07, 3.58, 17.93], [0.58, 1.79, 17.93], [4.97, 0.9, 19.49], [2.48, 4.48, 19.49], [3.07, 0.89, 19.47], [0.58, 4.48, 19.47], [4.97, 3.58, 21.02], [2.48, 1.79, 21.02], [3.07, 3.58, 21.04], [0.59, 1.8, 21.04], [4.97, 0.9, 22.6], [2.48, 4.48, 22.6], [3.09, 0.87, 22.54], [0.6, 4.51, 22.54], [0.01, 3.62, 24.05], [2.5, 1.75, 24.05], [3.12, 3.51, 24.08], [0.64, 1.87, 24.08], [3.95, 4.71, 36.16], [3.1, 3.36, 35.27], [2.23, 2.02, 34.25], [2.24, 2.02, 32.28], [2.26, 2.03, 30.28], [3.87, 4.7, 29.3], [3.01, 3.38, 28.26], [3.02, 3.49, 26.16], [3.95, 2.02, 36.16], [3.1, 0.68, 35.27], [2.23, 4.71, 34.25], [2.24, 4.7, 32.28], [2.24, 4.69, 30.28], [3.87, 2.02, 29.27], [3.02, 0.67, 28.37], [3.02, 0.77, 26.16], [1.46, 0.68, 36.16], [0.61, 4.71, 35.27], [4.72, 3.36, 34.25], [4.73, 3.36, 32.28], [4.75, 3.35, 30.28], [1.39, 0.68, 29.3], [0.53, 4.71, 28.37], [0.54, 4.61, 26.16], [1.46, 3.36, 36.16], [0.61, 2.02, 35.27], [4.72, 0.68, 34.25], [4.73, 0.68, 32.28], [4.72, 0.69, 30.28], [1.38, 3.36, 29.27], [0.52, 2.0, 28.26], [0.53, 1.89, 26.16]], "largest_force_eV_per_A": 0.061}, "run_times": ["structure search with the learned potential PET-MAD and D3 (80 atoms): 160 s on 16 vCPUs (AMD EPYC).", "r²SCAN+rVV10 potentials and edges of a bulk crystal in our DFT code (4 atoms): 4 s on 16 vCPUs (AMD EPYC).", "HSE06 band edges of a bulk crystal in our DFT code (4 atoms): 8 s on 16 vCPUs (Intel Xeon).", "r²SCAN+rVV10 relaxation of a slab in our DFT code, 3 runs (32 to 80 atoms): 24 to 150 s each on 16 vCPUs (AMD EPYC).", "r²SCAN+rVV10 single point of a slab in our DFT code, 3 runs (32 to 80 atoms): 33 to 120 s each on 16 vCPUs (AMD EPYC, Intel Xeon)."]}